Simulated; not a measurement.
{"material": "P-3m1 CaZn₂As₂(10-11) on Pa-3 PtP₂(100)", "family": "junctions of semiconductors and insulators", "design": {"substrate": "PtP2", "film": "CaZn2As2", "fit": 1}, "method": "One abrupt interface between two stoichiometric slabs in vacuum, at 0 K, with the film strained to the substrate. Each crystal was relaxed beforehand in r²SCAN+rVV10 in VASP. The learned potential PET-MAD ranked its faces and endings, and with D3 chose the arrangement, and but for a ferromagnet set the film's thinning and inner displacements and each slab's far face, which DFT holds as they are. r²SCAN+rVV10 in our DFT code (PAW, 480 eV, dipole correction) relaxed up to 6 Å on each side of the interface, and the same atoms of each slab alone, for up to three pairs of endings. The values are those of the pair with the highest work of separation less what its two cuts cost in the potential. Band edges are those of the unstrained bulk crystals in HSE06, plus any spin–orbit shift from r²SCAN in VASP, lined up by the atoms' potentials in each slab's middle, and followed to the interface along any field there.", "check_against_measurements": {"summary": "The valence offsets were compared with published measurements on 103 pairs, whatever face was measured, and the conduction offsets on 40, many of them derived from measured gaps. They were 0.91 and 0.93 eV off (root mean square). Half of the valence offsets were within 0.38 eV, but 19 missed by over 1 eV, and the worst by 3.9 eV. Sorted afterwards, those with a face that is said to be made neutral by a partly filled plane, or with a warning of a field, did no better than predicting no change, and those with a gap of over 6 eV were about 1.2 eV off. The work and the dipole are unchecked. About a fifth of the library was added after this comparison: most of its magnets, ordered alloys and semimetals, every crystal of over 24 atoms, and those with Pr, Nd or a noble gas.", "properties": {"valence offset": {"bar": "missed, with a mean error in a change of 0.92 eV, against a bar of 0.35 and 1.76 for predicting no change", "least_change_taken_as_resolved": "0.95 eV"}, "conduction offset": {"bar": "missed, with a mean error in a change of 0.70 eV, against a bar of 0.35 and 1.42 for predicting no change", "least_change_taken_as_resolved": "0.95 eV"}}}, "warnings": ["Nothing tests whether the two crystals would react, or whether this interface could be grown. Other faces, endings or oxygen contents can give very different values."], "caution": "Some of these results are doubtful; see the notes after them.", "substrate": {"formula": "PtP2", "space_group": "Pa-3", "lattice_lengths_A": [5.713, 5.713, 5.713], "face": "(100)", "cells_in_the_ending": 1, "outer_planes_before_relaxing": "P₂, Pt₂ at 0.6 Å, P₂ at 1.3 Å, P₂ at 2.9 Å", "hse06_gap_eV": 1.76, "spin_orbit_coupling_included": true, "bare_ionisation_energy_eV": 6.13, "bare_electron_affinity_eV": 4.37}, "film": {"formula": "CaZn2As2", "space_group": "P-3m1", "lattice_lengths_A": [4.134, 4.134, 6.963], "face": "(10-11)", "cells_in_the_ending": 1, "outer_planes_before_relaxing": "Zn, CaAs at 0.8 Å, As at 1.2 Å, Zn at 1.9 Å", "hse06_gap_eV": 1.21, "spin_orbit_coupling_included": true, "bare_ionisation_energy_eV": 3.96, "bare_electron_affinity_eV": 2.74}, "fit": "3 cells of CaZn₂As₂(10-11) on 3 of PtP₂(100), with [2-1-1-3] along [011], in 97.9 Å² and 249 atoms; the film is strained by +4.2% and −3.2% in the plane and +0.2% along its normal", "values": {"valence_offset_eV": 0.61, "conduction_offset_eV": 0.07, "work_of_separation_J_per_m2": 0.93, "shortest_distance_across_A": 2.3, "interface_dipole_eV": -1.55, "alignment": "between types I and II, as the two conduction edges are nearly level"}, "standard_errors": {}, "definitions": {"valence_offset_eV": "The film's valence edge less the substrate's.", "conduction_offset_eV": "The film's conduction edge less the substrate's.", "work_of_separation_J_per_m2": "The energy to part the interface into two relaxed slabs, with the film still strained.", "shortest_distance_across_A": "The shortest distance between an atom of the substrate and one of the film.", "interface_dipole_eV": "How far joining raises the film's levels against the substrate's, from where a common vacuum level puts them."}, "search": ["the learned potential PET-MAD, with D3's dispersion, relaxed 32 placings, and has a work of separation of 1.15 J/m² for this one", "PtP₂ ends, before relaxing and in one cell of its face, in P₂, Pt₂ at 0.6 Å, P₂ at 1.3 Å, P₂ at 2.9 Å", "CaZn₂As₂ ends, before relaxing and in one cell of its face, in Zn, CaAs at 0.8 Å, As at 1.2 Å, Zn at 1.9 Å"], "other_endings": [], "bonding": "shortest distance across 2.30 Å (Zn–P, the film's atom first); contacts within 1.17 times their covalent radii and 0.7 Å of both atoms' shortest: Zn–P 2.0 per nm² at 2.30–2.35 Å, As–P 2.0 per nm² at 2.42–2.46 Å, Zn–Pt 2.0 per nm² at 2.61–2.93 Å, Ca–P 3.1 per nm² at 2.92–3.29 Å, Ca–Pt 2.0 per nm² at 3.05–3.07 Å", "structure": {"cell_A": [[5.713, 5.713, 0.0], [-11.426, 5.713, 0.0], [0.0, 0.0, 57.6]], "symbols": "P P Pt Pt P P P P Pt Pt P P P P Pt Pt P P P P Pt Pt P P P P Pt Pt P P P P Pt Pt P P P P Pt Pt P P P P Pt Pt P P P P Pt Pt P P P P Pt Pt P P P P Pt Pt P P P P Pt Pt P P P P Pt Pt P P P P Pt Pt P P P P Pt Pt P P P P Pt Pt P P P P Pt Pt P P P P Pt Pt P P P P Pt Pt P P P P Pt Pt P P P P Pt Pt P P P P Pt Pt P P P P Pt Pt P P P P Pt Pt P P Zn As Ca As Zn Zn As Ca As Zn Zn As Ca As Zn Zn As Ca As Zn Zn As Ca As Zn Zn As Ca As Zn Zn As Ca As Zn Zn As Ca As Zn Zn As Ca As Zn Zn As Ca As Zn Zn As Ca As Zn Zn As Ca As Zn Zn As Ca As Zn Zn As Ca As Zn Zn As Ca As Zn Zn As Ca As Zn Zn As Ca As Zn Zn As Ca As Zn Zn As Ca As Zn Zn As Ca As Zn Zn As Ca As Zn", "substrate_atoms": 144, "positions_from_the_learned_potential_A": [[-2.16, 9.3, 7.12], [-0.69, 6.44, 7.11], [-5.76, 8.57, 7.79], [-2.81, 5.72, 7.79], [-3.49, 7.95, 8.21], [-5.08, 10.81, 8.22], [-7.93, 5.07, 9.94], [-0.63, 7.93, 9.94], [-5.71, 5.71, 10.55], [-2.86, 8.56, 10.55], [-3.49, 6.35, 11.16], [-5.07, 9.2, 11.16], [-2.23, 9.2, 12.76], [-0.63, 6.34, 12.76], [-5.71, 8.57, 13.39], [-2.86, 5.71, 13.39], [-3.48, 7.94, 14.02], [-5.08, 10.8, 14.02], [-7.94, 5.08, 15.62], [-0.63, 7.94, 15.62], [-5.71, 5.71, 16.25], [-2.86, 8.57, 16.25], [-3.48, 6.34, 16.87], [-5.08, 9.2, 16.87], [-2.23, 9.2, 18.47], [-0.63, 6.34, 18.47], [-5.71, 8.57, 19.1], [-2.86, 5.71, 19.1], [-3.48, 7.94, 19.73], [-5.08, 10.8, 19.73], [-7.94, 5.08, 21.33], [-0.63, 7.94, 21.33], [-5.71, 5.71, 21.96], [-2.86, 8.57, 21.96], [-3.48, 6.34, 22.59], [-5.08, 9.2, 22.59], [-2.22, 9.2, 24.18], [-0.63, 6.34, 24.2], [-5.72, 8.57, 24.79], [-2.84, 5.7, 24.81], [-3.5, 7.93, 25.39], [-5.08, 10.79, 25.38], [-7.93, 5.08, 27.07], [-0.64, 7.94, 27.13], [-5.68, 5.72, 27.52], [-2.89, 8.58, 27.53], [-3.55, 6.45, 28.16], [-5.05, 9.26, 28.23], [3.55, 3.59, 7.12], [-6.41, 6.44, 7.11], [-0.04, 2.86, 7.79], [-8.53, 5.72, 7.79], [2.22, 2.24, 8.21], [0.63, 5.1, 8.22], [3.49, 5.07, 9.94], [-6.35, 7.93, 9.94], [-5.71, 11.42, 10.55], [-8.57, 8.56, 10.55], [-9.21, 6.35, 11.16], [0.64, 3.49, 11.16], [3.48, 3.48, 12.76], [-6.34, 6.34, 12.76], [-0.0, 2.86, 13.39], [-8.57, 5.71, 13.39], [2.23, 2.23, 14.02], [0.63, 5.08, 14.02], [3.48, 5.08, 15.62], [-6.34, 7.94, 15.62], [0.0, 0.0, 16.25], [2.86, 2.86, 16.25], [-9.2, 6.34, 16.87], [0.63, 3.48, 16.87], [3.48, 3.48, 18.47], [-6.34, 6.34, 18.47], [-0.0, 2.86, 19.1], [-8.57, 5.71, 19.1], [2.23, 2.23, 19.73], [0.63, 5.08, 19.73], [3.48, 5.08, 21.33], [-6.34, 7.94, 21.33], [0.0, 0.0, 21.96], [2.86, 2.86, 21.96], [-9.2, 6.34, 22.59], [0.63, 3.48, 22.59], [3.48, 3.5, 24.18], [-6.35, 6.35, 24.17], [-0.0, 2.86, 24.82], [-8.57, 5.7, 24.78], [-9.21, 7.92, 25.37], [0.64, 5.08, 25.44], [3.5, 5.11, 27.21], [-6.37, 7.96, 27.07], [-11.41, 5.71, 27.53], [2.83, 2.89, 27.53], [-9.28, 6.44, 28.09], [0.72, 3.56, 28.31], [-2.16, 3.59, 7.12], [-0.69, 0.73, 7.11], [-0.04, 8.57, 7.79], [2.9, 5.72, 7.79], [-3.49, 2.24, 8.21], [-5.08, 5.1, 8.22], [-2.22, 5.07, 9.94], [-0.63, 2.22, 9.94], [0.0, 5.71, 10.55], [-2.86, 2.85, 10.55], [2.22, 6.35, 11.16], [-5.07, 3.49, 11.16], [-2.23, 3.48, 12.76], [-0.63, 0.63, 12.76], [-5.71, 2.86, 13.39], [2.86, 5.71, 13.39], [-3.48, 2.23, 14.02], [-5.08, 5.08, 14.02], [-2.23, 5.08, 15.62], [-0.63, 2.23, 15.62], [-0.0, 5.71, 16.25], [-2.86, 2.86, 16.25], [2.23, 6.34, 16.87], [-5.08, 3.48, 16.87], [-2.23, 3.48, 18.47], [-0.63, 0.63, 18.47], [-5.71, 2.86, 19.1], [2.86, 5.71, 19.1], [-3.48, 2.23, 19.73], [-5.08, 5.08, 19.73], [-2.23, 5.08, 21.33], [-0.63, 2.23, 21.33], [-0.0, 5.71, 21.96], [-2.86, 2.86, 21.96], [2.23, 6.34, 22.59], [-5.08, 3.48, 22.59], [-2.23, 3.49, 24.19], [-0.64, 0.65, 24.19], [-0.0, 8.56, 24.8], [2.85, 5.73, 24.83], [-3.5, 2.23, 25.42], [-5.08, 5.07, 25.38], [-2.18, 5.09, 27.14], [-0.63, 2.23, 27.15], [0.04, 5.73, 27.69], [-2.85, 2.88, 27.64], [2.17, 6.48, 28.4], [-5.01, 3.59, 28.17], [-5.43, 5.53, 50.49], [-7.91, 5.4, 50.37], [-1.31, 8.34, 50.03], [-4.22, 7.49, 49.88], [-6.68, 7.46, 49.0], [-8.1, 5.1, 47.86], [-1.05, 8.8, 47.13], [-3.99, 7.9, 46.88], [-6.91, 7.0, 46.58], [-5.55, 5.0, 45.92], [-1.24, 8.43, 44.65], [-3.71, 8.33, 43.94], [-6.65, 7.44, 43.69], [-5.77, 4.65, 43.44], [-8.25, 4.55, 42.73], [-3.94, 7.99, 41.46], [-6.41, 7.89, 40.75], [-5.54, 5.1, 40.5], [-2.76, 9.92, 40.25], [-1.43, 7.92, 39.54], [-6.64, 7.55, 38.26], [-5.31, 5.55, 37.55], [-8.24, 4.66, 37.3], [-1.65, 7.58, 37.05], [-4.13, 7.48, 36.34], [-5.53, 5.21, 35.07], [-7.99, 5.1, 34.49], [-1.4, 8.02, 34.14], [-4.31, 7.14, 33.91], [-6.74, 7.01, 33.23], [-8.13, 4.7, 32.06], [-1.24, 8.38, 31.23], [-4.05, 7.59, 30.75], [-6.9, 6.62, 30.82], [-5.73, 4.55, 30.19], [-9.24, 7.43, 50.49], [-0.29, 1.59, 50.37], [-5.12, 10.24, 50.03], [3.4, 3.69, 49.88], [0.93, 3.65, 49.0], [-0.48, 1.29, 47.86], [-4.86, 10.7, 47.13], [3.63, 4.09, 46.88], [0.71, 3.19, 46.58], [-9.36, 6.9, 45.92], [-5.04, 10.34, 44.65], [3.9, 4.52, 43.94], [0.97, 3.64, 43.69], [-9.58, 6.56, 43.44], [-0.63, 0.75, 42.73], [3.68, 4.18, 41.46], [1.2, 4.08, 40.75], [-9.35, 7.0, 40.5], [4.86, 6.11, 40.25], [-5.24, 9.83, 39.54], [0.98, 3.74, 38.26], [-9.11, 7.45, 37.55], [-0.62, 0.85, 37.3], [-5.46, 9.48, 37.05], [3.49, 3.67, 36.34], [-9.34, 7.11, 35.07], [-0.4, 1.36, 34.19], [-5.22, 9.93, 34.19], [3.31, 3.31, 33.82], [0.89, 3.31, 33.15], [-0.68, 0.78, 31.72], [-4.87, 10.32, 31.41], [-7.36, 9.42, 30.19], [0.49, 2.82, 30.58], [-9.36, 6.44, 30.37], [-1.62, 3.62, 50.49], [-4.1, 3.5, 50.37], [2.5, 6.43, 50.03], [-0.41, 5.59, 49.88], [-2.88, 5.55, 49.0], [-4.29, 3.19, 47.86], [2.76, 6.89, 47.13], [-0.18, 5.99, 46.88], [-3.1, 5.09, 46.58], [-1.74, 3.09, 45.92], [2.57, 6.53, 44.65], [0.1, 6.43, 43.94], [-2.84, 5.54, 43.69], [-1.97, 2.75, 43.44], [-4.44, 2.65, 42.73], [-0.13, 6.09, 41.46], [-2.6, 5.99, 40.75], [-1.73, 3.2, 40.5], [1.05, 8.02, 40.25], [2.38, 6.02, 39.54], [-2.83, 5.65, 38.26], [-1.5, 3.64, 37.55], [-4.43, 2.75, 37.3], [2.15, 5.67, 37.05], [-0.32, 5.58, 36.34], [-1.72, 3.3, 35.07], [-4.19, 3.14, 34.4], [2.4, 6.08, 34.09], [-0.49, 5.24, 33.87], [-2.98, 5.14, 33.33], [-4.53, 2.75, 31.93], [2.57, 6.3, 30.81], [-0.47, 5.66, 30.74], [-3.28, 4.7, 30.97], [-2.05, 2.8, 30.14]], "relaxed_positions_A": [[-2.16, 9.3, 7.12], [-0.69, 6.44, 7.11], [-5.76, 8.57, 7.79], [-2.81, 5.72, 7.79], [-3.49, 7.95, 8.21], [-5.08, 10.81, 8.22], [-7.93, 5.07, 9.94], [-0.63, 7.93, 9.94], [-5.71, 5.71, 10.55], [-2.86, 8.56, 10.55], [-3.49, 6.35, 11.16], [-5.07, 9.2, 11.16], [-2.23, 9.2, 12.76], [-0.63, 6.34, 12.76], [-5.71, 8.57, 13.39], [-2.86, 5.71, 13.39], [-3.48, 7.94, 14.02], [-5.08, 10.8, 14.02], [-7.94, 5.08, 15.62], [-0.63, 7.94, 15.62], [-5.71, 5.71, 16.25], [-2.86, 8.57, 16.25], [-3.48, 6.34, 16.87], [-5.08, 9.2, 16.87], [-2.23, 9.2, 18.47], [-0.63, 6.34, 18.47], [-5.71, 8.57, 19.1], [-2.86, 5.71, 19.1], [-3.48, 7.94, 19.73], [-5.08, 10.8, 19.73], [-7.94, 5.08, 21.33], [-0.63, 7.94, 21.33], [-5.71, 5.71, 21.96], [-2.86, 8.57, 21.96], [-3.48, 6.34, 22.59], [-5.08, 9.2, 22.59], [-2.23, 9.19, 24.2], [-0.62, 6.33, 24.2], [-5.73, 8.56, 24.8], [-2.85, 5.71, 24.83], [-3.5, 7.92, 25.42], [-5.09, 10.78, 25.4], [-7.95, 5.13, 27.08], [-0.65, 7.97, 27.12], [-5.71, 5.78, 27.53], [-2.89, 8.62, 27.56], [-3.57, 6.49, 28.2], [-5.07, 9.32, 28.22], [3.55, 3.59, 7.12], [-6.41, 6.44, 7.11], [-0.04, 2.86, 7.79], [-8.53, 5.72, 7.79], [2.22, 2.24, 8.21], [0.63, 5.1, 8.22], [3.49, 5.07, 9.94], [-6.35, 7.93, 9.94], [-5.71, 11.42, 10.55], [-8.57, 8.56, 10.55], [-9.21, 6.35, 11.16], [0.64, 3.49, 11.16], [3.48, 3.48, 12.76], [-6.34, 6.34, 12.76], [0.0, 2.86, 13.39], [-8.57, 5.71, 13.39], [2.23, 2.23, 14.02], [0.63, 5.08, 14.02], [3.48, 5.08, 15.62], [-6.34, 7.94, 15.62], [0.0, 0.0, 16.25], [2.86, 2.86, 16.25], [-9.2, 6.34, 16.87], [0.63, 3.48, 16.87], [3.48, 3.48, 18.47], [-6.34, 6.34, 18.47], [0.0, 2.86, 19.1], [-8.57, 5.71, 19.1], [2.23, 2.23, 19.73], [0.63, 5.08, 19.73], [3.48, 5.08, 21.33], [-6.34, 7.94, 21.33], [0.0, 0.0, 21.96], [2.86, 2.86, 21.96], [-9.2, 6.34, 22.59], [0.63, 3.48, 22.59], [3.48, 3.51, 24.18], [-6.36, 6.35, 24.18], [0.0, 2.87, 24.81], [-8.57, 5.71, 24.79], [-9.22, 7.93, 25.38], [0.64, 5.08, 25.45], [3.48, 5.14, 27.19], [-6.37, 8.01, 27.08], [-11.41, 5.77, 27.53], [2.83, 2.94, 27.57], [-9.28, 6.49, 28.12], [0.72, 3.61, 28.3], [-2.16, 3.59, 7.12], [-0.69, 0.73, 7.11], [-0.04, 8.57, 7.79], [2.9, 5.72, 7.79], [-3.49, 2.24, 8.21], [-5.08, 5.1, 8.22], [-2.22, 5.07, 9.94], [-0.63, 2.22, 9.94], [0.0, 5.71, 10.55], [-2.86, 2.85, 10.55], [2.22, 6.35, 11.16], [-5.07, 3.49, 11.16], [-2.23, 3.48, 12.76], [-0.63, 0.63, 12.76], [-5.71, 2.86, 13.39], [2.86, 5.71, 13.39], [-3.48, 2.23, 14.02], [-5.08, 5.08, 14.02], [-2.23, 5.08, 15.62], [-0.63, 2.23, 15.62], [0.0, 5.71, 16.25], [-2.86, 2.86, 16.25], [2.23, 6.34, 16.87], [-5.08, 3.48, 16.87], [-2.23, 3.48, 18.47], [-0.63, 0.63, 18.47], [-5.71, 2.86, 19.1], [2.86, 5.71, 19.1], [-3.48, 2.23, 19.73], [-5.08, 5.08, 19.73], [-2.23, 5.08, 21.33], [-0.63, 2.23, 21.33], [0.0, 5.71, 21.96], [-2.86, 2.86, 21.96], [2.23, 6.34, 22.59], [-5.08, 3.48, 22.59], [-2.23, 3.49, 24.2], [-0.64, 0.65, 24.2], [-0.01, 8.56, 24.81], [2.85, 5.73, 24.82], [-3.5, 2.23, 25.43], [-5.09, 5.07, 25.41], [-2.2, 5.14, 27.18], [-0.64, 2.29, 27.16], [0.02, 5.79, 27.72], [-2.85, 2.92, 27.66], [2.16, 6.5, 28.36], [-5.03, 3.64, 28.18], [-5.43, 5.56, 50.5], [-7.91, 5.43, 50.38], [-1.31, 8.37, 50.04], [-4.22, 7.53, 49.89], [-6.68, 7.49, 49.01], [-8.1, 5.13, 47.87], [-1.05, 8.83, 47.14], [-3.99, 7.93, 46.89], [-6.91, 7.03, 46.59], [-5.55, 5.03, 45.93], [-1.24, 8.47, 44.66], [-3.71, 8.36, 43.95], [-6.65, 7.48, 43.7], [-5.78, 4.68, 43.45], [-8.25, 4.59, 42.74], [-3.94, 8.02, 41.46], [-6.41, 7.92, 40.76], [-5.54, 5.13, 40.5], [-2.76, 9.95, 40.26], [-1.43, 7.95, 39.55], [-6.64, 7.58, 38.27], [-5.31, 5.58, 37.56], [-8.24, 4.69, 37.31], [-1.65, 7.61, 37.06], [-4.13, 7.51, 36.35], [-5.53, 5.24, 35.08], [-7.98, 5.14, 34.48], [-1.41, 8.06, 34.14], [-4.31, 7.17, 33.93], [-6.74, 7.04, 33.23], [-8.16, 4.72, 32.06], [-1.27, 8.42, 31.21], [-4.1, 7.59, 30.85], [-6.93, 6.65, 30.8], [-5.73, 4.59, 30.21], [-9.24, 7.46, 50.5], [-0.29, 1.62, 50.38], [-5.12, 10.27, 50.04], [3.4, 3.72, 49.89], [0.93, 3.68, 49.01], [-0.48, 1.32, 47.87], [-4.86, 10.73, 47.14], [3.63, 4.12, 46.89], [0.71, 3.22, 46.59], [-9.36, 6.93, 45.93], [-5.05, 10.37, 44.66], [3.9, 4.56, 43.95], [0.97, 3.67, 43.7], [-9.58, 6.59, 43.45], [-0.63, 0.78, 42.74], [3.68, 4.22, 41.46], [1.2, 4.11, 40.76], [-9.35, 7.04, 40.5], [4.85, 6.15, 40.26], [-5.24, 9.86, 39.55], [0.98, 3.77, 38.27], [-9.11, 7.48, 37.56], [-0.62, 0.88, 37.31], [-5.46, 9.51, 37.06], [3.49, 3.7, 36.35], [-9.34, 7.14, 35.08], [-0.41, 1.39, 34.22], [-5.22, 9.95, 34.21], [3.3, 3.35, 33.82], [0.88, 3.34, 33.21], [-0.66, 0.84, 31.74], [-4.89, 10.35, 31.43], [-7.42, 9.46, 30.27], [0.53, 2.89, 30.6], [-9.42, 6.49, 30.41], [-1.62, 3.65, 50.5], [-4.1, 3.53, 50.38], [2.5, 6.46, 50.04], [-0.41, 5.62, 49.89], [-2.88, 5.58, 49.01], [-4.29, 3.23, 47.87], [2.76, 6.93, 47.14], [-0.18, 6.02, 46.89], [-3.1, 5.12, 46.59], [-1.74, 3.12, 45.93], [2.57, 6.56, 44.66], [0.09, 6.46, 43.95], [-2.84, 5.57, 43.7], [-1.97, 2.78, 43.45], [-4.44, 2.68, 42.74], [-0.13, 6.12, 41.46], [-2.61, 6.02, 40.76], [-1.73, 3.23, 40.5], [1.05, 8.05, 40.26], [2.38, 6.05, 39.55], [-2.83, 5.68, 38.27], [-1.5, 3.67, 37.56], [-4.43, 2.79, 37.31], [2.15, 5.7, 37.06], [-0.32, 5.61, 36.35], [-1.72, 3.33, 35.08], [-4.18, 3.18, 34.35], [2.4, 6.11, 34.13], [-0.48, 5.29, 33.88], [-2.95, 5.18, 33.33], [-4.52, 2.76, 31.87], [2.58, 6.37, 30.78], [-0.45, 5.69, 30.75], [-3.27, 4.76, 30.94], [-2.0, 2.85, 30.13]], "largest_force_eV_per_A": 0.017}, "notes_on_the_results": {"warnings": ["Alone, the slab of PtP₂ has states deep in its gap, as a face that isn't fully reconstructed does. Its bare levels, the dipole and the work may therefore be far from a real surface's.", "The joined cell has next to no gap in r²SCAN, so the offsets depend on how the states there are filled."]}, "run_times": ["structure search with the learned potential PET-MAD and D3 (249 atoms): 529 s on 16 vCPUs (AMD EPYC).", "r²SCAN+rVV10 potentials and edges of a bulk crystal in our DFT code, 2 runs (5 to 12 atoms): 4 to 8 s each on 16 vCPUs (AMD EPYC, Intel Xeon).", "HSE06 band edges of a bulk crystal in our DFT code, 2 runs (5 to 12 atoms): 7 to 12 s each on 16 vCPUs (AMD EPYC, Intel Xeon).", "r²SCAN+rVV10 relaxation of a slab in our DFT code, 3 runs (105 to 249 atoms): 150 to 940 s each on 16 vCPUs (AMD EPYC, Intel Xeon).", "r²SCAN+rVV10 single point of a slab in our DFT code, 3 runs (105 to 249 atoms): 114 to 499 s each on 16 vCPUs (AMD EPYC)."]}